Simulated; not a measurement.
{"material": "Imma Zn₂SnO₄(001) [spinel (100)] on I-4 ZnGa₂Te₄(100)", "family": "junctions of semiconductors and insulators", "design": {"substrate": "ZnGa2Te4", "film": "Zn2SnO4", "fit": 1}, "method": "One abrupt interface between two stoichiometric slabs in vacuum, at 0 K, with the film strained to the substrate. Indices are on the axes of each space group's standard setting. Each crystal was relaxed beforehand in r²SCAN+rVV10 in VASP. The learned potential PET-MAD ranked its faces and endings, and with D3 chose the arrangement, and but for magnetic metals and some other magnets set the film's thinning and inner displacements and each slab's far face, which DFT holds as they are. r²SCAN+rVV10 in our DFT code (PAW, 480 eV, dipole correction) relaxed up to 6 Å on each side of the interface, and the same atoms of each slab alone, for up to three pairs of endings. The values are those of the pair with the highest work of separation less the cost of its two cuts, which is the potential's less what the bare slabs gain in DFT. Band edges are those of the unstrained bulk crystals in HSE06, plus any spin–orbit shift from r²SCAN in VASP, lined up by the atoms' potentials in each slab's middle, and followed to the interface along any field there.", "check_against_measurements": {"summary": "The valence offsets were compared with published measurements on 103 pairs, whatever face was measured, and the conduction offsets on 40, many of them derived from measured gaps. They were 0.91 and 0.93 eV off (root mean square). Half of the valence offsets were within 0.38 eV, but 19 missed by over 1 eV, and the worst by 3.9 eV. Sorted afterwards, those with a face that is said to be made neutral by a partly filled plane, or with a warning of a field, did no better than predicting no change, and those with a gap of over 6 eV were about 1.2 eV off. The work and the dipole are unchecked. About a fifth of the library was added after this comparison: most of its magnets, ordered alloys and semimetals, every crystal of over 24 atoms, and those with Pr, Nd or a noble gas.", "properties": {"valence offset": {"bar": "missed, with a mean error in a change of 0.92 eV, against a bar of 0.35 and 1.76 for predicting no change", "least_change_taken_as_resolved": "0.95 eV"}, "conduction offset": {"bar": "missed, with a mean error in a change of 0.70 eV, against a bar of 0.35 and 1.42 for predicting no change", "least_change_taken_as_resolved": "0.95 eV"}}}, "known_limit": "Our DFT code often warns that a k-mesh, which is shifted off Γ, lacks the crystal's symmetry. For 107 bulk crystals with that warning, the HSE06 gaps were within 0.1 eV of VASP's. Its effect on the slabs is untested.", "warnings": ["Zn₂SnO₄ is a small ordered cell, which stands for a crystal whose mixed atoms are usually disordered. Its gap and band edges may differ from a random one's by a few tenths of an eV.", "Nothing tests how far the two crystals would react in time, or whether this interface could be grown. Other faces, endings or oxygen contents can give very different values."], "caution": "Some of these results are doubtful; see the notes after them.", "substrate": {"formula": "ZnGa2Te4", "space_group": "I-4", "lattice_lengths_A": [5.977, 5.977, 11.822], "face": "(100)", "cells_in_the_ending": 1, "outer_planes_before_relaxing": "Te₂, ZnGa₂ at 1.6 Å, Te₄ at 3.1 Å (the cut goes through a plane of Te₄, and leaves it partly filled, with Te₂)", "on_the_relaxed_bare_face": "each element's outermost atom lies at a depth of 0.0 Å for Te, 1.5 Å for Ga and 2.0 Å for Zn", "hse06_gap_eV": 1.54, "r2scan_rvv10_gap_without_spin_orbit_coupling_eV": 1.39, "spin_orbit_coupling_included": true, "bare_ionisation_energy_eV": 5.7, "bare_electron_affinity_eV": 4.16}, "film": {"formula": "Zn2SnO4", "space_group": "Imma", "lattice_lengths_A": [5.984, 6.236, 8.66], "face": "(001)", "cells_in_the_ending": 1, "outer_planes_before_relaxing": "Zn, Zn₂O₄ at 0.9 Å, Zn at 1.9 Å", "on_the_relaxed_bare_face": "each element's outermost atom lies at a depth of 0.0 Å for Zn, 0.0 Å for O and 2.6 Å for Sn", "note": "The lattice lengths are the unstrained crystal's, and the bare levels the strained film's.", "hse06_gap_eV": 2.82, "r2scan_rvv10_gap_without_spin_orbit_coupling_eV": 1.53, "spin_orbit_coupling_included": true, "bare_ionisation_energy_eV": 6.91, "bare_electron_affinity_eV": 4.09}, "fit": "2 cells of Zn₂SnO₄(001) on 1 of ZnGa₂Te₄(100), with [010] along [010], in 70.7 Å² and 224 atoms; the film is strained by −1.2% and −4.2% in the plane and +3.3% along its normal", "values": {"valence_offset_eV": -0.81, "conduction_offset_eV": 0.46, "work_of_separation_J_per_m2": 0.32, "shortest_distance_across_A": 2.7, "interface_dipole_eV": 0.39, "alignment": "straddling (type I), with the lower conduction edge in ZnGa₂Te₄ and the higher valence edge in ZnGa₂Te₄"}, "standard_errors": {}, "definitions": {"valence_offset_eV": "The film's valence edge less the substrate's.", "conduction_offset_eV": "The film's conduction edge less the substrate's.", "work_of_separation_J_per_m2": "The energy to part the interface into two relaxed slabs, with the film still strained.", "shortest_distance_across_A": "The shortest distance between an atom of the substrate and one of the film.", "interface_dipole_eV": "How far joining raises the film's levels against the substrate's, from where a common vacuum level puts them."}, "search": ["the learned potential PET-MAD, with D3's dispersion, relaxed 32 placings of 2 pairs of endings, and has a work of separation of 0.31 J/m² for this one", "ZnGa₂Te₄ ends, before relaxing and in one cell of its face, in Te₂, ZnGa₂ at 1.6 Å, Te₄ at 3.1 Å (the cut goes through a plane of Te₄, and leaves it partly filled, with Te₂)", "Zn₂SnO₄ ends, before relaxing and in one cell of its face, in Zn, Zn₂O₄ at 0.9 Å, Zn at 1.9 Å", "Zn₂SnO₄'s indices are on its ordered cell's axes, and its (001) is the (100) face of its parent spinel"], "other_endings": ["in the same DFT with Zn₂SnO₄ ending in Sn₂O₄, Zn at 1.2 Å, Zn₂O₄ at 2.2 Å, which ranks 0.19 J/m² behind: valence offset −0.66 eV, conduction offset +0.62 eV, dipole +0.50 eV and work of separation 0.26 J/m², with a bare ionisation energy of 6.86 eV for Zn₂SnO₄ and Sn–Te nearest across (its joined cell's furthest atom, of Ga, moved 0.70 Å)"], "bonding": "shortest distance across 2.70 Å (O–Te, the film's atom first); contacts within 1.17 times their covalent radii and 0.7 Å of both atoms' shortest: Zn–Te 1.4 per nm² at 2.83 Å", "structure": {"cell_A": [[5.977, 0.0, 0.0], [0.0, 11.822, 0.0], [0.0, 0.0, 64.8]], "symbols": "Te Te Zn Ga Ga Te Te Te Te Zn Ga Ga Te Te Te Te Zn Ga Ga Te Te Te Te Zn Ga Ga Te Te Te Te Zn Ga Ga Te Te Te Te Zn Ga Ga Te Te Te Te Zn Ga Ga Te Te Te Te Zn Ga Ga Te Te O O Sn Sn O O Zn O O Zn Zn O O Zn O O Sn Sn O O Zn O O Zn Zn O O Zn O O Sn Sn O O Zn O O Zn Zn O O Zn O O Sn Sn O O Zn O O Zn Zn O O Zn O O Sn Sn O O Zn O O Zn Zn O O Zn O O Sn Sn O O Zn O O Zn Zn O O Zn O O Sn Sn O O Zn O O Zn Zn O O Zn O O Sn Sn O O Zn O O Zn Zn O O Zn O O Sn Sn O O Zn O O Zn Zn O O Zn O O Sn Sn O O Zn O O Zn Zn O O Zn O O Sn Sn O O Zn O O Zn Zn O O Zn O O Sn Sn O O Zn O O Zn Zn O O Zn", "substrate_atoms": 56, "positions_from_the_learned_potential_A": [[4.54, 7.31, 6.51], [1.43, 10.42, 6.6], [3.37, 6.39, 8.53], [2.61, 11.37, 8.6], [5.94, 8.8, 8.01], [1.42, 1.61, 9.6], [4.58, 4.33, 9.62], [4.48, 10.18, 9.86], [1.5, 7.57, 9.86], [0.01, 0.04, 11.24], [0.01, 5.9, 11.23], [3.0, 2.97, 11.24], [4.4, 7.49, 12.63], [1.6, 10.25, 12.65], [1.39, 4.33, 12.82], [4.57, 1.58, 12.83], [2.99, 5.91, 14.23], [2.99, 11.82, 14.23], [5.98, 8.87, 14.23], [1.41, 1.58, 15.62], [4.58, 4.33, 15.64], [4.38, 10.25, 15.81], [1.58, 7.49, 15.82], [5.98, 11.82, 17.22], [5.98, 5.91, 17.22], [2.99, 2.96, 17.22], [4.4, 7.49, 18.61], [1.6, 10.25, 18.62], [1.39, 4.33, 18.8], [4.57, 1.58, 18.81], [2.99, 5.91, 20.2], [2.99, 11.82, 20.2], [5.98, 8.87, 20.2], [1.41, 1.58, 21.6], [4.58, 4.33, 21.61], [4.38, 10.25, 21.78], [1.58, 7.49, 21.8], [5.98, 11.82, 23.19], [5.98, 5.91, 23.19], [2.99, 2.96, 23.19], [4.4, 7.49, 24.59], [1.6, 10.25, 24.6], [1.39, 4.33, 24.77], [4.57, 1.58, 24.79], [2.97, 5.96, 26.16], [2.99, 11.81, 26.18], [5.98, 8.87, 26.17], [1.52, 1.62, 27.61], [4.45, 4.26, 27.53], [4.38, 10.22, 27.79], [1.57, 7.52, 27.83], [5.63, 0.41, 28.88], [0.39, 5.4, 28.74], [3.0, 2.99, 29.42], [1.49, 4.58, 30.86], [4.4, 1.37, 30.86], [2.75, 3.74, 58.29], [2.75, 0.55, 58.29], [4.25, 11.01, 58.05], [1.26, 11.01, 58.05], [5.74, 0.54, 58.19], [5.74, 3.75, 58.19], [2.75, 2.15, 57.05], [4.33, 11.01, 56.03], [1.18, 11.01, 56.03], [5.74, 0.7, 55.98], [5.74, 3.6, 55.98], [1.2, 2.15, 55.8], [4.3, 2.15, 55.8], [2.76, 11.02, 54.91], [5.74, 0.73, 53.77], [5.74, 3.57, 53.76], [1.26, 2.15, 53.74], [4.25, 2.15, 53.74], [2.75, 3.57, 53.67], [2.75, 0.73, 53.67], [5.74, 11.02, 52.48], [1.34, 2.15, 51.68], [4.17, 2.15, 51.68], [2.75, 3.63, 51.5], [2.75, 0.67, 51.5], [4.17, 11.02, 51.32], [1.34, 11.01, 51.32], [5.74, 2.15, 50.52], [2.75, 3.68, 49.29], [2.75, 0.62, 49.29], [4.25, 11.02, 49.26], [1.26, 11.02, 49.26], [5.74, 0.62, 49.24], [5.74, 3.68, 49.24], [2.75, 2.15, 48.0], [4.33, 11.01, 47.21], [1.18, 11.01, 47.21], [5.74, 0.67, 47.03], [5.74, 3.63, 47.03], [1.18, 2.15, 46.84], [4.33, 2.15, 46.84], [2.75, 11.02, 46.05], [5.74, 0.72, 44.82], [5.74, 3.57, 44.82], [1.26, 2.15, 44.79], [4.25, 2.15, 44.79], [2.76, 3.57, 44.76], [2.75, 0.72, 44.76], [5.74, 11.02, 43.53], [1.34, 2.15, 42.74], [4.17, 2.15, 42.74], [2.75, 3.63, 42.55], [2.75, 0.67, 42.56], [4.17, 11.02, 42.37], [1.34, 11.01, 42.37], [5.74, 2.15, 41.58], [2.75, 3.68, 40.35], [2.75, 0.62, 40.35], [4.25, 11.02, 40.32], [1.26, 11.02, 40.32], [5.74, 0.62, 40.29], [5.74, 3.68, 40.29], [2.75, 2.15, 39.06], [4.33, 11.02, 38.27], [1.18, 11.02, 38.27], [5.77, 0.69, 38.1], [5.74, 3.64, 38.06], [1.18, 2.17, 37.91], [4.33, 2.14, 37.93], [2.75, 11.03, 37.12], [5.75, 0.73, 35.89], [5.7, 3.57, 35.89], [1.24, 2.2, 35.84], [4.22, 2.11, 35.89], [2.77, 3.59, 35.85], [2.69, 0.74, 35.87], [5.84, 11.27, 34.44], [1.28, 2.34, 33.75], [4.06, 1.94, 33.86], [2.86, 3.82, 33.76], [2.6, 0.77, 33.46], [4.57, 10.48, 33.21], [1.48, 11.13, 33.38], [5.58, 2.91, 32.9], [2.75, 9.65, 58.29], [2.75, 6.46, 58.29], [4.25, 5.1, 58.05], [1.26, 5.1, 58.05], [5.74, 6.45, 58.19], [5.74, 9.67, 58.19], [2.75, 8.06, 57.05], [4.33, 5.1, 56.03], [1.18, 5.1, 56.03], [5.74, 6.61, 55.98], [5.74, 9.51, 55.98], [1.2, 8.06, 55.8], [4.3, 8.06, 55.8], [2.76, 5.1, 54.91], [5.74, 6.64, 53.77], [5.74, 9.48, 53.76], [1.26, 8.06, 53.74], [4.25, 8.06, 53.74], [2.75, 9.48, 53.67], [2.75, 6.64, 53.67], [5.74, 5.11, 52.48], [1.34, 8.06, 51.68], [4.17, 8.06, 51.68], [2.75, 9.54, 51.5], [2.75, 6.58, 51.5], [4.17, 5.11, 51.32], [1.34, 5.1, 51.32], [5.74, 8.06, 50.52], [2.75, 9.59, 49.29], [2.75, 6.53, 49.29], [4.25, 5.11, 49.26], [1.26, 5.1, 49.26], [5.74, 6.53, 49.24], [5.74, 9.59, 49.24], [2.75, 8.06, 48.0], [4.33, 5.1, 47.21], [1.18, 5.1, 47.21], [5.74, 6.58, 47.03], [5.74, 9.54, 47.03], [1.18, 8.06, 46.84], [4.33, 8.06, 46.84], [2.75, 5.11, 46.05], [5.74, 6.64, 44.82], [5.74, 9.49, 44.82], [1.26, 8.06, 44.79], [4.25, 8.06, 44.79], [2.76, 9.49, 44.76], [2.75, 6.64, 44.76], [5.74, 5.11, 43.53], [1.34, 8.06, 42.74], [4.17, 8.06, 42.74], [2.75, 9.54, 42.55], [2.75, 6.58, 42.56], [4.17, 5.11, 42.37], [1.34, 5.1, 42.37], [5.74, 8.06, 41.58], [2.75, 9.59, 40.35], [2.75, 6.53, 40.35], [4.25, 5.11, 40.32], [1.26, 5.1, 40.32], [5.74, 6.53, 40.29], [5.74, 9.59, 40.29], [2.75, 8.06, 39.06], [4.33, 5.12, 38.27], [1.18, 5.12, 38.27], [5.76, 6.6, 38.09], [5.73, 9.56, 38.05], [1.18, 8.09, 37.9], [4.34, 8.06, 37.91], [2.75, 5.13, 37.14], [5.79, 6.64, 35.88], [5.74, 9.46, 35.83], [1.28, 8.1, 35.84], [4.25, 8.03, 35.86], [2.8, 9.5, 35.82], [2.74, 6.65, 35.85], [5.83, 5.21, 34.52], [1.37, 8.24, 33.74], [4.14, 7.83, 33.79], [2.82, 9.78, 33.69], [2.71, 6.63, 33.56], [4.58, 4.55, 33.23], [1.53, 5.21, 33.5], [5.67, 8.94, 33.19]], "relaxed_positions_A": [[4.54, 7.31, 6.51], [1.43, 10.42, 6.6], [3.37, 6.39, 8.53], [2.61, 11.37, 8.6], [5.94, 8.8, 8.01], [1.42, 1.61, 9.6], [4.58, 4.33, 9.62], [4.48, 10.18, 9.86], [1.5, 7.57, 9.86], [0.01, 0.04, 11.24], [0.01, 5.9, 11.23], [3.0, 2.97, 11.24], [4.4, 7.49, 12.63], [1.6, 10.25, 12.65], [1.39, 4.33, 12.82], [4.57, 1.58, 12.83], [2.99, 5.91, 14.23], [2.99, 11.82, 14.23], [5.98, 8.87, 14.23], [1.41, 1.58, 15.62], [4.58, 4.33, 15.64], [4.38, 10.25, 15.81], [1.58, 7.49, 15.82], [5.98, 11.82, 17.22], [5.98, 5.91, 17.22], [2.99, 2.96, 17.22], [4.4, 7.49, 18.61], [1.6, 10.25, 18.62], [1.39, 4.33, 18.8], [4.57, 1.58, 18.81], [2.99, 5.91, 20.2], [2.99, 11.82, 20.2], [5.98, 8.87, 20.2], [1.41, 1.58, 21.6], [4.58, 4.33, 21.61], [4.38, 10.25, 21.78], [1.58, 7.49, 21.8], [5.98, 11.82, 23.19], [5.98, 5.91, 23.19], [2.99, 2.96, 23.19], [4.4, 7.49, 24.59], [1.6, 10.25, 24.6], [1.39, 4.33, 24.77], [4.57, 1.58, 24.79], [2.97, 5.97, 26.17], [2.98, 11.81, 26.19], [5.97, 8.87, 26.18], [1.53, 1.65, 27.59], [4.45, 4.27, 27.53], [4.39, 10.23, 27.8], [1.56, 7.52, 27.83], [5.66, 0.44, 28.86], [0.4, 5.37, 28.75], [3.02, 2.99, 29.43], [1.51, 4.58, 30.87], [4.39, 1.33, 30.87], [2.75, 3.75, 58.29], [2.75, 0.56, 58.29], [4.24, 11.02, 58.05], [1.26, 11.02, 58.05], [5.74, 0.54, 58.19], [5.74, 3.76, 58.19], [2.75, 2.15, 57.05], [4.32, 11.02, 56.03], [1.17, 11.02, 56.03], [5.74, 0.7, 55.98], [5.74, 3.6, 55.98], [1.2, 2.15, 55.8], [4.3, 2.15, 55.8], [2.75, 11.02, 54.92], [5.74, 0.73, 53.77], [5.74, 3.57, 53.77], [1.25, 2.15, 53.74], [4.24, 2.15, 53.74], [2.75, 3.57, 53.67], [2.75, 0.73, 53.67], [5.74, 11.02, 52.48], [1.33, 2.15, 51.68], [4.16, 2.15, 51.68], [2.75, 3.63, 51.5], [2.75, 0.67, 51.5], [4.16, 11.02, 51.32], [1.33, 11.02, 51.32], [5.74, 2.15, 50.52], [2.75, 3.68, 49.29], [2.75, 0.62, 49.29], [4.24, 11.02, 49.26], [1.25, 11.02, 49.26], [5.74, 0.62, 49.24], [5.73, 3.68, 49.24], [2.75, 2.15, 48.0], [4.32, 11.02, 47.21], [1.17, 11.02, 47.21], [5.74, 0.67, 47.03], [5.74, 3.63, 47.03], [1.17, 2.15, 46.84], [4.32, 2.15, 46.84], [2.75, 11.02, 46.05], [5.73, 0.73, 44.82], [5.74, 3.58, 44.82], [1.25, 2.15, 44.79], [4.24, 2.15, 44.79], [2.75, 3.58, 44.76], [2.75, 0.73, 44.76], [5.74, 11.02, 43.53], [1.33, 2.15, 42.74], [4.16, 2.15, 42.74], [2.75, 3.63, 42.55], [2.75, 0.67, 42.56], [4.16, 11.02, 42.37], [1.33, 11.02, 42.37], [5.74, 2.15, 41.58], [2.75, 3.68, 40.35], [2.75, 0.62, 40.35], [4.24, 11.02, 40.32], [1.25, 11.02, 40.32], [5.74, 0.62, 40.29], [5.73, 3.68, 40.29], [2.75, 2.15, 39.06], [4.33, 11.02, 38.27], [1.17, 11.02, 38.27], [5.76, 0.69, 38.1], [5.73, 3.65, 38.07], [1.17, 2.18, 37.9], [4.33, 2.14, 37.93], [2.75, 11.03, 37.12], [5.75, 0.74, 35.88], [5.69, 3.57, 35.88], [1.23, 2.2, 35.84], [4.21, 2.11, 35.9], [2.76, 3.59, 35.85], [2.68, 0.74, 35.86], [5.84, 11.25, 34.46], [1.27, 2.33, 33.76], [4.05, 1.95, 33.86], [2.86, 3.81, 33.76], [2.59, 0.76, 33.5], [4.58, 10.49, 33.2], [1.49, 11.11, 33.39], [5.57, 2.91, 32.91], [2.75, 9.66, 58.29], [2.75, 6.47, 58.29], [4.24, 5.11, 58.05], [1.26, 5.11, 58.05], [5.74, 6.46, 58.19], [5.74, 9.67, 58.19], [2.75, 8.06, 57.05], [4.32, 5.11, 56.03], [1.17, 5.11, 56.03], [5.74, 6.61, 55.98], [5.74, 9.51, 55.98], [1.2, 8.06, 55.8], [4.3, 8.06, 55.8], [2.75, 5.11, 54.92], [5.74, 6.64, 53.77], [5.74, 9.48, 53.77], [1.25, 8.06, 53.74], [4.24, 8.06, 53.74], [2.75, 9.48, 53.67], [2.75, 6.65, 53.67], [5.74, 5.11, 52.48], [1.33, 8.06, 51.68], [4.16, 8.06, 51.68], [2.75, 9.54, 51.5], [2.75, 6.58, 51.5], [4.16, 5.11, 51.32], [1.33, 5.11, 51.32], [5.74, 8.07, 50.52], [2.75, 9.59, 49.29], [2.75, 6.53, 49.29], [4.24, 5.11, 49.26], [1.25, 5.11, 49.26], [5.74, 6.53, 49.24], [5.73, 9.6, 49.24], [2.75, 8.07, 48.0], [4.32, 5.11, 47.21], [1.17, 5.11, 47.21], [5.74, 6.58, 47.03], [5.74, 9.54, 47.03], [1.17, 8.06, 46.84], [4.32, 8.06, 46.84], [2.75, 5.11, 46.05], [5.73, 6.64, 44.82], [5.74, 9.49, 44.82], [1.25, 8.07, 44.79], [4.24, 8.06, 44.79], [2.75, 9.49, 44.76], [2.75, 6.64, 44.76], [5.74, 5.11, 43.53], [1.33, 8.06, 42.74], [4.16, 8.06, 42.74], [2.75, 9.54, 42.55], [2.75, 6.58, 42.56], [4.16, 5.11, 42.37], [1.33, 5.11, 42.37], [5.74, 8.07, 41.58], [2.75, 9.59, 40.35], [2.75, 6.53, 40.35], [4.24, 5.11, 40.32], [1.25, 5.11, 40.32], [5.74, 6.53, 40.29], [5.73, 9.6, 40.29], [2.75, 8.07, 39.06], [4.33, 5.12, 38.27], [1.17, 5.12, 38.28], [5.76, 6.6, 38.09], [5.73, 9.56, 38.06], [1.18, 8.09, 37.89], [4.33, 8.06, 37.9], [2.75, 5.13, 37.13], [5.78, 6.65, 35.87], [5.73, 9.47, 35.81], [1.28, 8.1, 35.84], [4.25, 8.03, 35.86], [2.8, 9.5, 35.82], [2.74, 6.65, 35.84], [5.84, 5.2, 34.52], [1.37, 8.23, 33.74], [4.14, 7.84, 33.8], [2.84, 9.76, 33.67], [2.72, 6.62, 33.58], [4.58, 4.56, 33.22], [1.54, 5.2, 33.5], [5.68, 8.95, 33.22]], "largest_force_eV_per_A": 0.062}, "notes_on_the_results": {"warnings": ["ZnGa₂Te₄'s bare levels, and so the dipole, are those of its partly filled plane, and may be far from a real surface's. So may the line-up, where the crystals hardly bond."]}, "run_times": ["structure search with the learned potential PET-MAD and D3 (224 atoms): 584 s on 16 vCPUs (AMD EPYC).", "r²SCAN+rVV10 potentials and edges of a bulk crystal in our DFT code, 2 runs (7 to 14 atoms): 7 to 10 s each on 16 vCPUs (AMD EPYC).", "HSE06 band edges of a bulk crystal in our DFT code, 2 runs (7 to 14 atoms): 13 to 15 s each on 16 vCPUs (AMD EPYC).", "r²SCAN+rVV10 relaxation of a slab in our DFT code, 5 runs (56 to 224 atoms): 196 to 2,332 s each on 16 vCPUs (Intel Xeon).", "r²SCAN+rVV10 single point of a slab in our DFT code, 5 runs (56 to 224 atoms): 36 to 889 s each on 16 vCPUs (AMD EPYC, Intel Xeon)."]}